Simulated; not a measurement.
{"series": "Wet etching by HO₂⁻, keeping its O–O bond, with 3 further water molecules: Si(NH₂)₃ bound to SiH₃ through a bridge", "what_changes": "the bridge", "about": "These values are gathered from the members' own records, and the series may have further members that aren't given here. A pair of members is compared in the methods that have both. The methods disagree on it if two put it in opposite orders, each by more than any stated margin, and it's otherwise too close to tell if one is within that margin. Signs are counted likewise. A percentage is null where the mean size is within the margin. Agreement between methods doesn't show that they're right.", "quantities": [{"quantity": "the free-energy barrier at 25 °C, in kJ/mol, as the largest rise from the separate reactants, their complex or an intermediate", "methods_and_checks": ["Each cluster is a free molecule, whose name gives the bond that breaks after a dash, or as atoms 1 and 2 of its SMILES, and one step's rate isn't a film's etch rate. The functionals' values are def2-TZVPD single points by PySCF 2.15.1, in SMD water unless another continuum is named, on B3LYP-D4's structures, which a learned potential proposed, and with B3LYP-D4's vibrations. Any CCSD(T) is Psi4 1.11's DLPNO, with MP2's correction to the basis limit and ωB97M-V's solvation. The separate reactants are the cluster alone, and the etchant with its waters, each at 1 mol/L but for water, which is pure. Every method's barrier is along the path whose top is the lowest found by ωB97M-V, though it may start from a minimum beside that path, and every method's highest free energy is on that same path, which needn't be the lowest by the other methods. These calculations missed their check against measurements. ωB97M-V's barriers are 13 kJ/mol (17%) off on average for molecules in water, and order 49 of 53 clearly different pairs rightly, but its differences are about as far off as the measured ones are large. Against films' etch rates it's 27 kJ/mol (30%) off for Si, Ge and their compounds, and 44 (54%) too low for metals' oxides. It orders only 24 of 35 clear pairs of films rightly, and wrongly makes nitride faster than silica in dilute HF, and Ge slower than Si in H₂O₂."], "members": [{"member": "Si(NH₂)₃–OSiH₃", "note": "Associative.", "ωB97M-V": 68.3, "r²SCAN-D4": 67.1, "LC-ωPBE-D3(BJ)": 72.7, "ωB97M-V in C-PCM": 76.9}, {"member": "Si(NH₂)₃–NHSiH₃", "note": "Associative.", "ωB97M-V": 76.1, "PBE0-D3(BJ)": 68.5, "r²SCAN-D4": 59.8, "LC-ωPBE-D3(BJ)": 76.0, "ωB97M-V in C-PCM": 81.2}, {"member": "Si(NH₂)₃–N(SiH₃)₂", "note": "Associative.", "ωB97M-V": 86.1, "PBE0-D3(BJ)": 79.5, "r²SCAN-D4": 71.1, "LC-ωPBE-D3(BJ)": 93.6, "ωB97M-V in C-PCM": 88.5}]}, {"quantity": "the path's highest free energy above the separate reactants at 25 °C, in kJ/mol", "methods_and_checks": ["Each cluster is a free molecule, whose name gives the bond that breaks after a dash, or as atoms 1 and 2 of its SMILES, and one step's rate isn't a film's etch rate. The functionals' values are def2-TZVPD single points by PySCF 2.15.1, in SMD water unless another continuum is named, on B3LYP-D4's structures, which a learned potential proposed, and with B3LYP-D4's vibrations. Any CCSD(T) is Psi4 1.11's DLPNO, with MP2's correction to the basis limit and ωB97M-V's solvation. The separate reactants are the cluster alone, and the etchant with its waters, each at 1 mol/L but for water, which is pure. Every method's barrier is along the path whose top is the lowest found by ωB97M-V, though it may start from a minimum beside that path, and every method's highest free energy is on that same path, which needn't be the lowest by the other methods. These calculations missed their check against measurements. ωB97M-V's barriers are 13 kJ/mol (17%) off on average for molecules in water, and order 49 of 53 clearly different pairs rightly, but its differences are about as far off as the measured ones are large. Against films' etch rates it's 27 kJ/mol (30%) off for Si, Ge and their compounds, and 44 (54%) too low for metals' oxides. It orders only 24 of 35 clear pairs of films rightly, and wrongly makes nitride faster than silica in dilute HF, and Ge slower than Si in H₂O₂."], "members": [{"member": "Si(NH₂)₃–OSiH₃", "ωB97M-V": 68.3, "PBE0-D3(BJ)": 72.2, "r²SCAN-D4": 60.4, "LC-ωPBE-D3(BJ)": 72.7, "ωB97M-V in C-PCM": 76.9}, {"member": "Si(NH₂)₃–NHSiH₃", "ωB97M-V": 76.1, "PBE0-D3(BJ)": 68.5, "r²SCAN-D4": 59.8, "LC-ωPBE-D3(BJ)": 76.0, "ωB97M-V in C-PCM": 81.2}, {"member": "Si(NH₂)₃–N(SiH₃)₂", "ωB97M-V": 86.1, "PBE0-D3(BJ)": 79.5, "r²SCAN-D4": 71.1, "LC-ωPBE-D3(BJ)": 93.6, "ωB97M-V in C-PCM": 88.5}], "agreement": {"margin": 4.0, "all methods": {"on_each_member's_sign": {"agree": 3, "disagree": 0}, "on_each_pair's_order": {"agree": 2, "disagree": 0, "too_close_to_tell": 1}}, "PBE0-D3(BJ) against ωB97M-V": {"on_each_member's_sign": {"agree": 3, "disagree": 0}, "on_each_pair's_order": {"agree": 2, "disagree": 0, "too_close_to_tell": 1}, "mean_difference": -3.43, "mean_absolute_difference_as_percent_of_the_mean_size": 7.9, "mean_absolute_difference_in_changes_between_members_as_percent_of_their_mean_size": 64.6}, "r²SCAN-D4 against ωB97M-V": {"on_each_member's_sign": {"agree": 3, "disagree": 0}, "on_each_pair's_order": {"agree": 2, "disagree": 0, "too_close_to_tell": 1}, "mean_difference": -13.1, "mean_absolute_difference_as_percent_of_the_mean_size": 17.0, "mean_absolute_difference_in_changes_between_members_as_percent_of_their_mean_size": 47.2}, "LC-ωPBE-D3(BJ) against ωB97M-V": {"on_each_member's_sign": {"agree": 3, "disagree": 0}, "on_each_pair's_order": {"agree": 2, "disagree": 0, "too_close_to_tell": 1}, "mean_difference": 3.93, "mean_absolute_difference_as_percent_of_the_mean_size": 5.2, "mean_absolute_difference_in_changes_between_members_as_percent_of_their_mean_size": 42.7}, "ωB97M-V in C-PCM against ωB97M-V": {"on_each_member's_sign": {"agree": 3, "disagree": 0}, "on_each_pair's_order": {"agree": 3, "disagree": 0}, "mean_difference": 5.37, "mean_absolute_difference_as_percent_of_the_mean_size": 7.0, "mean_absolute_difference_in_changes_between_members_as_percent_of_their_mean_size": 34.8}}}]}